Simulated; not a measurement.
{"formula": "Sr2Pt2Al", "space_group": "Fdd2", "property": "orbital make-up of the electronic states", "method": {"name": "r²SCAN, with Löwdin's projections of the states", "program": "our DFT code", "known_error": "In our tests on 61 crystals, our DFT code and VASP agreed within 0.05 eV on a centre and 1 point on a share nine times in ten, but another choice of orbitals often changes a share by 10 to 60% of itself, and typically moves a centre by 0.1 eV, or by 0.3 for an early metal's d and 0.7 for a metal's p."}, "notes": ["Our DFT code projects the states on free atoms' orbitals, made orthogonal by Löwdin's method, and our own script averages over energy, so counts and shares are approximate.", "A shell's centre is the mean energy of the middle 80% of its filled states, over all its element's atoms, and its marks are the means around their 10% and 90% points. Its count includes its share of the bonds, so a formally empty shell has one too.", "Energies are from the Fermi level, and states are counted down to −12 eV, or −17 for Al 3p. A shell may have gaps between its marks, so its centre is a mean and needn't be a level. Weight in a distant band can pull a mark far out, and the centre too.", "Densities of states are of both spins, and are converged to about 5%, except beside narrow peaks and in dips. Those at the Fermi level are averaged over about 0.1 eV, so beside a steep edge they take in its tail.", "The rest of the states lies in shells that aren't named, such as most elements' outer s, or in no orbital, as between the atoms. Most metals' empty p shells aren't projected on, so their neighbours' counts and shares take in part of that weight.", "The empty d shell of Sr is projected on for the shares, and not for the counts.", "The d shell of Sr is wide enough to take in part of the neighbours' states, so its weight at the Fermi level can be too high.", "These states are calculated without spin–orbit coupling, which would split Pt 5d."], "caution": "The crystal's structure or ground state is in some doubt; see the notes after the results.", "structure": {"cell": {"a": 10.242, "b": 15.69, "c": 5.997}, "sites": [["Sr", "16b", 0.082, 0.2006, 0], ["Pt", "16b", 0.0906, 0.1281, 0.494], ["Al", "8a", 0, 0, 0.286]], "relaxed_in": "r²SCAN", "starting_structure": "a guess, made by putting other elements into another crystal's structure, and relaxing or resizing it with learned potentials"}, "values": {"filled_shells": {"Pt 5d": {"electrons_per_atom": 9.3, "centre_eV": -3.25, "lower_mark_eV": -4.4, "upper_mark_eV": -2.1}, "Al 3p": {"electrons_per_atom": 2.6, "centre_eV": -2.7, "lower_mark_eV": -5.1, "upper_mark_eV": -0.2}}, "states_at_the_fermi_level_per_eV_per_atom": 0.46, "mean_states_per_eV_per_atom_in_ranges_from_the_fermi_level": {"−1.5 to 0 eV": 0.39, "−0.3 to 0 eV": 0.49, "0 to 0.3 eV": 0.37, "0 to 1.5 eV": 0.54}, "shares_at_the_fermi_level_percent": {"Al 3p": 36, "Sr 4d": 30, "Pt 5d": 17, "the rest": 18}, "states_at_the_fermi_level_per_eV_per_atom_of_its_element": {"Sr 4d": 0.34, "Pt 5d": 0.19, "Al 3p": 0.83}}, "ground_state": {"method": "r²SCAN", "program": "our DFT code", "energy_above_hull_meV_per_atom": 15, "magnetic_order": "none"}, "notes_on_the_results": {"notes": ["Within 1.5 eV of the Fermi level the density of states, per eV and atom and averaged over about 0.1 eV, is highest (0.81) at +0.80 eV. Within 1.5 eV of the Fermi level it is lowest (0.25) at +0.50 eV.", "The remaining notes are on the crystal's structure and ground state.", "The crystal lies 15 meV per atom above another structure of this formula, one built by analogy with a form of Sr₂Pt₂In, in space group C2/c."]}, "run_times": {"this_property": ["Our DFT code, r²SCAN single point with density of states, 2 runs (10 atoms, 7×7×7 k-mesh, 14×14×14 k-mesh for the density of states): 79 to 97 s each on 16 vCPUs (AMD EPYC).", "Of these, the runs added for the analysis of the shells (methods run: r²SCAN) used 21 vCPU-minutes.", "Of these, the runs added for the analysis of the Fermi level (methods run: r²SCAN) used 26 vCPU-minutes.", "A calculation may also rest on runs that weren't added for it."]}}